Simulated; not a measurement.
{"property": "migration barrier, by several methods", "host": "GaP", "host_structure": "zinc-blende", "defect": "interstitial Cl", "charge": -1, "unpaired_electrons": 0, "definition": "The highest point of the lowest path that was found on which the guest can travel without end in at least one direction, counted from the defect's lowest form (a form is a relaxed local minimum), at a fixed charge and spin. As for diffusion in equilibrium, the path needn't pass through that form, though a guest that starts there has to get out of it first. The guest may take a host atom's site while that atom stays beside it (within 3.3 Å for the lowest form, unless the path has a lower one, and about 4.7 Å on the way, or 0.3 Å more in the larger cell). It leaves out the energy to form the defect, and any trapping at others. That path is r²SCAN's, for travel in all three dimensions. A rough first look in r²SCAN tried the charges +1 and −1. This one was taken as the lowest of those over part of the gap. It needn't be the stable one at a given Fermi level.", "in_every_method": "The structures are r²SCAN's, in fixed supercells on the host's r²SCAN lattice, and the other methods' values are at those. A method shares the doubts of those that it builds on. There is no zero-point, thermal or spin–orbit term, and the two functionals have no added dispersion term. The values are for supercells with no spin polarisation, and a state with opposite moments on two parts of the defect can be lower. A charged cell has a uniform background, and no correction, which would nearly cancel in a barrier.", "check_against_measurements": "The measured barriers were of guests and vacancies, mostly in silicon, all under 2.1 eV, and none of a halogen. RPA+ and CCSD(T) came no nearer than r²SCAN. The search can miss a lower form or path, which no later method would mend, and a measured barrier can include trapping or be along a harder direction.", "methods": [{"method": "r²SCAN", "program": "dft", "how": "Plane-wave PAW DFT, on the host's r²SCAN lattice, with the supercell fixed and all atoms free. Forms were relaxed from many starts and joined by climbing-image elastic bands, in r²SCAN at 420 eV, in 64 sites with 2×2×2 k-points. The search then went on from its low forms and hops in 216 sites with one mean-value k-point. In all it took 81 relaxations and 53 bands in r²SCAN. r²SCAN's barrier is from single points on the deciding structures, at 520 eV with 2×2×2 k-points. Those runs were made earlier, and aren't among the times below.", "known_error": "It missed 20 measured barriers in covalent semiconductors by 0.11 eV on average (at worst 0.75 too low).", "barrier_eV": 0.64}, {"method": "HSE06", "program": "dft", "how": "r²SCAN's value, plus the change from r²SCAN to HSE06 in self-consistent single points, in 64 sites at 520 eV with 2×2×2 k-points.", "known_error": "It missed 20 measured barriers in covalent semiconductors by 0.14 eV on average (at worst 0.76 too low).", "barrier_eV": 0.69}, {"method": "RPA+ on r²SCAN's orbitals", "program": "dft", "how": "r²SCAN's value, plus the change from r²SCAN to exact exchange with random-phase correlation and a local short-range correction, evaluated once on r²SCAN's orbitals. That is for the whole cell of 64 sites at 500 eV, without the cores' correlation, at the one k-point (½, ½, 0).", "known_error": "It missed 19 measured barriers in covalent semiconductors by 0.11 eV on average (at worst 0.78 too low). Another k-point moved its change by up to 0.24 eV in a test with a small gap, and by 0.03 or less in four others.", "barrier_eV": 0.66, "each_run_with_its_scf": ["14.6 minutes on 32 vCPUs, with 19 GiB", "15.4 minutes on 32 vCPUs, with 19 GiB"]}, {"method": "RPA+ on HSE06's orbitals", "program": "dft", "how": "HSE06's value, plus the change from HSE06 to exact exchange with random-phase correlation and a local short-range correction, evaluated once on HSE06's orbitals. That is for the whole cell of 64 sites at 500 eV, without the cores' correlation, at the one k-point (½, ½, 0).", "known_error": "It missed 20 measured barriers in covalent semiconductors by 0.11 eV on average (at worst 0.77 too low). Other k-points moved its change by up to 0.05 eV in five hops in Si and Ge.", "barrier_eV": 0.68, "each_run_with_its_scf": ["18.8 minutes on 32 vCPUs, with 24 GiB", "18.0 minutes on 32 vCPUs, with 24 GiB"]}, {"method": "CCSD(T) embedded in RPA+", "program": "dft", "how": "The value in RPA+ on HSE06's orbitals, plus the change when coupled cluster with singles, doubles and perturbative triples replaces it for a region around the defect, in the same cell and at the same k-point. It keeps about 8 to 11 virtual natural orbitals for each occupied one, with an MP2 correction for more. The rest of the crystal stays in RPA+.", "known_error": "It missed 20 measured barriers in covalent semiconductors by 0.11 eV on average (at worst 0.73 too low). A larger region or more virtual orbitals moved it by up to 0.03 eV in five simple closed-shell hops.", "why_null": "It wasn't run, since a region of whole shells, with all the nearest neighbours of the atoms that change, would have over about 48 occupied orbitals, the limit that was set for these machines' memory.", "barrier_eV": null}], "structures": {"about": "r²SCAN's places in the smaller cell, in Å, of the atoms near the change, at the minimum and then at the saddle, where like atoms are paired by nearness. The saddle needn't lie beside the minimum, so the arrows needn't show a single hop, and an atom's periodic image may be nearer to the guest than the place that is shown.", "unit_cell_ang": [[5.451, 0.0, 0.0], [0.0, 5.451, 0.0], [0.0, 0.0, 5.451]], "supercell_ang": [[0.0, 0.0, 10.902], [10.902, 0.0, 0.0], [0.0, 10.902, 0.0]], "atoms": ["Cl 0.00 0.00 0.00 → 0.51 -0.14 0.14", "P 2.87 0.00 0.00 → 3.22 0.35 -0.35", "Ga 1.39 -1.39 1.40 → 0.97 -1.68 1.68", "Ga 4.13 -1.37 -1.37 → 4.16 -1.37 -1.41", "Ga 4.13 1.37 1.37 → 4.16 1.41 1.37", "P 2.76 -2.76 2.76 → 2.76 -2.71 2.71", "Ga 1.39 1.40 -1.39 → 1.49 1.48 -1.48", "P -0.01 0.00 2.87 → -0.14 -0.03 2.97", "P 0.00 -2.87 0.00 → -0.14 -2.97 0.03", "Ga -1.40 -1.40 -1.40 → -1.34 -1.37 -1.35", "Ga -1.40 1.40 1.39 → -1.34 1.35 1.37", "P -0.01 0.00 -2.87 → 0.01 0.04 -2.79", "P -0.01 2.87 0.00 → 0.01 2.79 -0.04", "P -2.87 0.00 0.00 → -2.76 0.00 0.00"]}, "run_times": ["r²SCAN single point, in the DFT code, 2 runs (65 atoms): 22 to 23 s each on 16 vCPUs (AMD EPYC).", "HSE06 single point, in the DFT code, 2 runs (65 atoms): 128 to 135 s each on 16 vCPUs (AMD EPYC).", "RPA+ single point on r²SCAN's orbitals, in the DFT code, 2 runs (65 atoms): 874 to 925 s each on 32 vCPUs (AMD EPYC).", "RPA+ single point on HSE06's orbitals, in the DFT code, 2 runs (65 atoms): 1,082 to 1,129 s each on 32 vCPUs (AMD EPYC)."]}